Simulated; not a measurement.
{"series": "Local modes of C on a site of Si paired with another defect, in 4H-SiC", "what_changes": "the partner, with the pair's charge", "about": "These values are gathered from the members' own records, and the series may have further members that aren't given here. A pair of members is compared in the methods that have both. The methods disagree on it if two put it in opposite orders, each by more than any stated margin, and it's otherwise too close to tell if one is within that margin. Signs are counted likewise. A percentage is null where the mean size is within the margin. Agreement between methods doesn't show that they're right.", "quantities": [{"quantity": "the harmonic wavenumber of the highest local vibrational mode of the defect's light atoms and their neighbours, in cm⁻¹", "methods_and_checks": ["Plane-wave PAW DFT in VASP, by finite displacements, in cells of 64 to 224 sites. Each method relaxes the defect itself, on one fixed lattice. A mode counts as local only outside the host's phonon bands, so a defect with none may still vibrate faster than one whose mode lies in a gap between them. Another method's value is for the mode that is highest in r²SCAN, though it may not be that method's own highest. It's r²SCAN's value times their ratio, which may be from a smaller cell or fewer k-points. A small v is a vacancy. For modes of heavier atoms, r²SCAN passed a check against 45 measured lines in semiconductors, with none in an oxide. It found no mode for one. Its harmonic values of the rest were 2.0% off on average and 9% at worst, and its changes between defects in one host were 8% off, with the right sign in 269 of the 270 that were over 3%. HSE06 was about 2% off, and PBEsol and RPBE 3 to 4% too low."], "members": [{"member": "C_Si–v_Si(-1)", "note": "In r²SCAN it lies in the gap between the host's phonon bands, from 627 to 740 cm⁻¹. It's mostly a motion of the atoms about the light ones. Its spin is undecided.", "r²SCAN": 701.0, "HSE06": 723.0, "PBEsol": 707.0, "RPBE": 707.0}, {"member": "C_Si–v_Si(-2)", "note": "In r²SCAN it lies in the gap between the host's phonon bands, from 627 to 740 cm⁻¹. It's mostly a motion of the atoms about the light ones. Its spin is undecided. The defect's other atoms may have a mode that lies higher, and above the bands.", "r²SCAN": 709.0, "HSE06": 729.0, "PBEsol": 711.0, "RPBE": 711.0}, {"member": "B_Si–C_Si(+1)", "note": "In r²SCAN it lies 9% above the host's phonon bands. The light atom with the largest share is C (52%), which is nearest to C at 1.50 Å and C at 1.62 Å. Its form may be metastable in r²SCAN. Its structure changed much as it was relaxed.", "r²SCAN": 1047.0, "HSE06": 1159.0, "PBEsol": 1008.0, "RPBE": 1005.0}, {"member": "B_Si–C_Si(0)", "note": "In r²SCAN it lies in the gap between the host's phonon bands, from 627 to 740 cm⁻¹. It's mostly a motion of the atoms about the light ones.", "r²SCAN": 711.0, "HSE06": 730.0, "PBEsol": 718.0, "RPBE": 715.0}, {"member": "C_Si–C_Si(+1)", "note": "In r²SCAN it lies 5% above the host's phonon bands, but so near them that the longest longitudinal optical waves, which the cell lacks, may reach it. The light atom with the largest share is C (54%), which is nearest to C at 1.53 Å and C at 1.53 Å.", "r²SCAN": 1002.0, "HSE06": 1039.0, "PBEsol": 1006.0, "RPBE": 999.0}, {"member": "C_Si–C_Si(+2)", "note": "In r²SCAN it lies 12% above the host's phonon bands. The light atom with the largest share is C (53%), which is nearest to C at 1.50 Å and C at 1.62 Å. Its form may be metastable in r²SCAN. Its structure changed much as it was relaxed.", "r²SCAN": 1074.0, "HSE06": 1177.0, "PBEsol": 1054.0, "RPBE": 1043.0}, {"member": "C_Si–C_i(+1)", "note": "In r²SCAN it lies 49% above the host's phonon bands. The light atom with the largest share is C (50%), which is nearest to C at 1.40 Å and C at 1.52 Å.", "r²SCAN": 1424.0, "HSE06": 1443.0, "RPBE": 1406.0}, {"member": "C_Si–C_i(+2)", "note": "In r²SCAN it lies 49% above the host's phonon bands. The light atom with the largest share is C (49%), which is nearest to C at 1.40 Å and C at 1.46 Å.", "r²SCAN": 1427.0, "HSE06": 1449.0, "PBEsol": 1409.0, "RPBE": 1407.0}, {"member": "C_Si–C_i(-1)", "note": "In r²SCAN it lies 39% above the host's phonon bands. The light atom with the largest share is C (50%), which is nearest to C at 1.43 Å and C at 1.51 Å.", "r²SCAN": 1331.0, "HSE06": 1352.0, "PBEsol": 1324.0, "RPBE": 1316.0}, {"member": "C_Si–N_C(+1)", "note": "In r²SCAN it lies 5% above the host's phonon bands, but so near them that the longest longitudinal optical waves, which the cell lacks, may reach it. The light atom with the largest share is C (52%), which is nearest to C at 1.53 Å and C at 1.53 Å.", "r²SCAN": 1003.0, "HSE06": 1035.0, "PBEsol": 1020.0, "RPBE": 1009.0}, {"member": "C_Si–N_C(0)", "note": "In r²SCAN it lies in the gap between the host's phonon bands, from 627 to 740 cm⁻¹. It's mostly a motion of the atoms about the light ones.", "r²SCAN": 717.0, "HSE06": 722.0, "PBEsol": 700.0, "RPBE": 707.0}, {"member": "C_Si–O_C(+1)", "note": "In r²SCAN it lies in the gap between the host's phonon bands, from 627 to 740 cm⁻¹. It's mostly a motion of the atoms about the light ones.", "r²SCAN": 716.0, "HSE06": 722.0, "PBEsol": 707.0, "RPBE": 711.0}, {"member": "C_Si–O_C(+2)", "note": "In r²SCAN it lies 6% above the host's phonon bands. The light atom with the largest share is C (53%), which is nearest to C at 1.52 Å and C at 1.52 Å.", "r²SCAN": 1014.0, "HSE06": 1045.0, "PBEsol": 1032.0, "RPBE": 1022.0}, {"member": "C_Si–O_C(0)", "note": "In r²SCAN no such mode was found."}, {"member": "C_Si–F_C(+2)", "note": "In r²SCAN it lies in the gap between the host's phonon bands, from 627 to 740 cm⁻¹. It's mostly a motion of the atoms about the light ones.", "r²SCAN": 708.0, "HSE06": 712.0, "PBEsol": 706.0, "RPBE": 707.0}, {"member": "C_Si–F_C(+3)", "note": "In r²SCAN it lies 7% above the host's phonon bands. The light atom with the largest share is C (54%), which is nearest to C at 1.52 Å and C at 1.52 Å.", "r²SCAN": 1020.0, "HSE06": 1051.0, "PBEsol": 1037.0, "RPBE": 1026.0}, {"member": "C_Si–F_C(-1)", "note": "In r²SCAN it lies in the gap between the host's phonon bands, from 627 to 740 cm⁻¹. It's mostly a motion of the atoms about the light ones.", "r²SCAN": 720.0, "HSE06": 733.0, "RPBE": 726.0}, {"member": "C_Si–F_C(0)", "note": "In r²SCAN it lies in the gap between the host's phonon bands, from 627 to 740 cm⁻¹. It's mostly a motion of the atoms about the light ones.", "r²SCAN": 685.0, "HSE06": 692.0, "RPBE": 681.0}, {"member": "C_Si–Mg_Si(+1)", "note": "In r²SCAN it lies 28% above the host's phonon bands. The light atom with the largest share is C (54%), which is nearest to C at 1.43 Å and C at 1.56 Å. Its spin is undecided.", "r²SCAN": 1221.0, "HSE06": 1264.0, "PBEsol": 1213.0, "RPBE": 1209.0}, {"member": "C_Si–Mg_Si(-2)", "note": "In r²SCAN it lies in the gap between the host's phonon bands, from 627 to 740 cm⁻¹. It's mostly a motion of the atoms about the light ones.", "r²SCAN": 708.0, "PBEsol": 713.0, "RPBE": 715.0}, {"member": "C_Si–Mg_Si(0)", "note": "In r²SCAN it lies 28% above the host's phonon bands. The light atom with the largest share is C (53%), which is nearest to C at 1.42 Å and C at 1.56 Å. Its spin is undecided.", "r²SCAN": 1228.0, "HSE06": 1272.0, "PBEsol": 1219.0, "RPBE": 1216.0}, {"member": "Al_Si–C_Si(-1)", "note": "In r²SCAN it lies in the gap between the host's phonon bands, from 627 to 740 cm⁻¹. It's mostly a motion of the atoms about the light ones.", "r²SCAN": 702.0, "HSE06": 726.0, "PBEsol": 712.0, "RPBE": 711.0}, {"member": "C_Si–Si_C(+1)", "note": "In r²SCAN it lies 3% above the host's phonon bands, but so near them that the longest longitudinal optical waves, which the cell lacks, may reach it. The light atom with the largest share is C (66%), which is nearest to C at 1.65 Å and C at 1.66 Å.", "r²SCAN": 984.0, "HSE06": 1008.0}, {"member": "C_Si–Si_C(0)", "note": "In r²SCAN it lies 3% above the host's phonon bands, but so near them that the longest longitudinal optical waves, which the cell lacks, may reach it. The light atom with the largest share is C (64%), which is nearest to C at 1.65 Å and C at 1.66 Å.", "r²SCAN": 981.0, "HSE06": 995.0, "PBEsol": 953.0, "RPBE": 959.0}, {"member": "C_Si–P_Si(+1)", "note": "In r²SCAN it lies in the gap between the host's phonon bands, from 627 to 740 cm⁻¹. It's mostly a motion of the atoms about the light ones.", "r²SCAN": 717.0, "HSE06": 731.0, "PBEsol": 716.0, "RPBE": 719.0}, {"member": "C_Si–S_C(+1)", "note": "In r²SCAN it lies in the gap between the host's phonon bands, from 627 to 740 cm⁻¹. It's mostly a motion of the atoms about the light ones.", "r²SCAN": 697.0, "HSE06": 702.0, "PBEsol": 681.0, "RPBE": 690.0}, {"member": "C_Si–S_C(0)", "note": "In r²SCAN no such mode was found."}, {"member": "C_Si–Cl_C(+1)", "note": "In r²SCAN no such mode was found."}, {"member": "C_Si–Cl_C(+3)", "note": "In r²SCAN it lies 5% above the host's phonon bands, but so near them that the longest longitudinal optical waves, which the cell lacks, may reach it. The light atom with the largest share is C (51%), which is nearest to C at 1.52 Å and C at 1.53 Å.", "r²SCAN": 1006.0, "HSE06": 1037.0, "PBEsol": 1024.0, "RPBE": 1011.0}, {"member": "C_Si–Cl_C(0)", "note": "In r²SCAN no such mode was found."}, {"member": "C_Si–Sc_Si(-1)", "note": "In r²SCAN it lies in the gap between the host's phonon bands, from 627 to 740 cm⁻¹. It's mostly a motion of the atoms about the light ones.", "r²SCAN": 714.0, "RPBE": 719.0}, {"member": "C_Si–Sc_Si(0)", "note": "In r²SCAN it lies 31% above the host's phonon bands. The light atom with the largest share is C (53%), which is nearest to C at 1.42 Å and C at 1.56 Å.", "r²SCAN": 1254.0, "HSE06": 1294.0, "PBEsol": 1240.0, "RPBE": 1239.0}, {"member": "C_Si–Ti_Si(-1)", "note": "In r²SCAN it lies in the gap between the host's phonon bands, from 627 to 740 cm⁻¹. It's mostly a motion of the atoms about the light ones.", "r²SCAN": 716.0, "HSE06": 721.0, "PBEsol": 702.0, "RPBE": 708.0}, {"member": "C_Si–Ti_Si(0)", "note": "In r²SCAN it lies in the gap between the host's phonon bands, from 627 to 740 cm⁻¹. It's mostly a motion of the atoms about the light ones.", "r²SCAN": 712.0, "HSE06": 735.0, "PBEsol": 720.0, "RPBE": 720.0}, {"member": "C_Si–V_Si(+1)", "note": "In r²SCAN it lies in the gap between the host's phonon bands, from 627 to 740 cm⁻¹. It's mostly a motion of the atoms about the light ones.", "r²SCAN": 711.0, "HSE06": 714.0, "PBEsol": 697.0, "RPBE": 703.0}, {"member": "C_Si–V_Si(-1)", "note": "In r²SCAN it lies in the gap between the host's phonon bands, from 627 to 740 cm⁻¹. It's mostly a motion of the atoms about the light ones.", "r²SCAN": 715.0, "HSE06": 722.0, "PBEsol": 702.0, "RPBE": 708.0}, {"member": "C_Si–V_Si(0)", "note": "In r²SCAN it lies in the gap between the host's phonon bands, from 627 to 740 cm⁻¹. It's mostly a motion of the atoms about the light ones.", "r²SCAN": 710.0, "HSE06": 737.0, "PBEsol": 721.0, "RPBE": 722.0}, {"member": "C_Si–Ga_Si(-1)", "note": "In r²SCAN it lies in the gap between the host's phonon bands, from 627 to 740 cm⁻¹. It's mostly a motion of the atoms about the light ones.", "r²SCAN": 706.0, "HSE06": 710.0, "PBEsol": 695.0}, {"member": "C_Si–Ga_Si(0)", "note": "In r²SCAN it lies in the gap between the host's phonon bands, from 627 to 740 cm⁻¹. It's mostly a motion of the atoms about the light ones.", "r²SCAN": 702.0, "HSE06": 730.0, "PBEsol": 714.0, "RPBE": 713.0}, {"member": "C_Si–Ge_Si(0)", "note": "In r²SCAN it lies in the gap between the host's phonon bands, from 627 to 740 cm⁻¹. It's mostly a motion of the atoms about the light ones.", "r²SCAN": 715.0, "HSE06": 731.0, "PBEsol": 717.0, "RPBE": 717.0}, {"member": "As_Si–C_Si(+1)", "note": "In r²SCAN it lies in the gap between the host's phonon bands, from 627 to 740 cm⁻¹. It's mostly a motion of the atoms about the light ones.", "r²SCAN": 721.0, "HSE06": 736.0, "PBEsol": 722.0, "RPBE": 724.0}], "agreement": {"margin": 10.0, "all methods": {"on_each_member's_sign": {"agree": 37, "disagree": 0}, "on_each_pair's_order": {"agree": 462, "disagree": 8, "too_close_to_tell": 193}}, "HSE06 against r²SCAN": {"on_each_member's_sign": {"agree": 35, "disagree": 0}, "on_each_pair's_order": {"agree": 434, "disagree": 0, "too_close_to_tell": 161}, "mean_difference": 24.9, "mean_absolute_difference_as_percent_of_the_mean_size": 2.8, "mean_absolute_difference_in_changes_between_members_as_percent_of_their_mean_size": 8.9}, "RPBE against r²SCAN": {"on_each_member's_sign": {"agree": 35, "disagree": 0}, "on_each_pair's_order": {"agree": 422, "disagree": 2, "too_close_to_tell": 171}, "mean_difference": -3.94, "mean_absolute_difference_as_percent_of_the_mean_size": 1.1, "mean_absolute_difference_in_changes_between_members_as_percent_of_their_mean_size": 5.5}, "PBEsol against r²SCAN": {"on_each_member's_sign": {"agree": 32, "disagree": 0}, "on_each_pair's_order": {"agree": 334, "disagree": 8, "too_close_to_tell": 154}, "mean_difference": -3.19, "mean_absolute_difference_as_percent_of_the_mean_size": 1.3, "mean_absolute_difference_in_changes_between_members_as_percent_of_their_mean_size": 6.9}}}]}